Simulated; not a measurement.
{"series": "Grain boundaries in Al3Sc (L12): the misorientation of the (310) twin, on other planes through [001]", "what_changes": "the plane's inclination to (310)", "about": "These values are gathered from the members' own records, and the series may have further members that aren't given here. A pair of members is compared in the methods that have both. The methods disagree on it if two put it in opposite orders, each by more than any stated margin, and it's otherwise too close to tell if one is within that margin. Signs are counted likewise. A percentage is null where the mean size is within the margin. Agreement between methods doesn't show that they're right.", "quantities": [{"quantity": "the boundary's energy, in J/m²", "methods_and_checks": ["DFT at 0 K in the DFT code, on the lowest form that a search with potentials found, but for any that was set aside. r²SCAN relaxed it, and PBEsol and RPBE are single points, scaled to their own bulk volumes. The boundary has the crystal's own composition. The parted faces keep the boundary's repeat, with no larger reconstruction, and may keep part of the boundary. A larger repeat or a further search may find a weaker cut. Our energies of conducting compounds' boundaries have no lab check, as we found no usable measurement."], "members": [{"member": "0.0°, Σ5 (310)[001] symmetric tilt boundary", "r²SCAN": 0.948, "PBEsol": 0.972, "RPBE": 0.813}, {"member": "45.0°, Σ5 (210)[001] symmetric tilt boundary", "r²SCAN": 0.9, "PBEsol": 0.964, "RPBE": 0.788}], "agreement": {"margin": 0.02, "all methods": {"on_each_member's_sign": {"agree": 2, "disagree": 0}, "on_each_pair's_order": {"agree": 0, "disagree": 0, "too_close_to_tell": 1}}, "PBEsol against r²SCAN": {"on_each_member's_sign": {"agree": 2, "disagree": 0}, "on_each_pair's_order": {"agree": 0, "disagree": 0, "too_close_to_tell": 1}, "mean_difference": 0.044, "mean_absolute_difference_as_percent_of_the_mean_size": 4.8, "mean_absolute_difference_in_changes_between_members_as_percent_of_their_mean_size": 83.3}, "RPBE against r²SCAN": {"on_each_member's_sign": {"agree": 2, "disagree": 0}, "on_each_pair's_order": {"agree": 1, "disagree": 0}, "mean_difference": -0.123, "mean_absolute_difference_as_percent_of_the_mean_size": 13.4, "mean_absolute_difference_in_changes_between_members_as_percent_of_their_mean_size": 47.9}}}, {"quantity": "the work of separation, in J/m²", "methods_and_checks": ["DFT at 0 K in the DFT code, on the lowest form that a search with potentials found, but for any that was set aside. r²SCAN relaxed it, and PBEsol and RPBE are single points, scaled to their own bulk volumes. The boundary has the crystal's own composition. The parted faces keep the boundary's repeat, with no larger reconstruction, and may keep part of the boundary. A larger repeat or a further search may find a weaker cut. Our energies of conducting compounds' boundaries have no lab check, as we found no usable measurement."], "members": [{"member": "0.0°, Σ5 (310)[001] symmetric tilt boundary", "r²SCAN": 2.34, "PBEsol": 2.48, "RPBE": 1.97}, {"member": "45.0°, Σ5 (210)[001] symmetric tilt boundary", "r²SCAN": 2.28, "PBEsol": 2.36, "RPBE": 1.89}], "agreement": {"margin": 0.04, "all methods": {"on_each_member's_sign": {"agree": 2, "disagree": 0}, "on_each_pair's_order": {"agree": 1, "disagree": 0}}, "PBEsol against r²SCAN": {"on_each_member's_sign": {"agree": 2, "disagree": 0}, "on_each_pair's_order": {"agree": 1, "disagree": 0}, "mean_difference": 0.11, "mean_absolute_difference_as_percent_of_the_mean_size": 4.8, "mean_absolute_difference_in_changes_between_members_as_percent_of_their_mean_size": 100.0}, "RPBE against r²SCAN": {"on_each_member's_sign": {"agree": 2, "disagree": 0}, "on_each_pair's_order": {"agree": 1, "disagree": 0}, "mean_difference": -0.38, "mean_absolute_difference_as_percent_of_the_mean_size": 16.5, "mean_absolute_difference_in_changes_between_members_as_percent_of_their_mean_size": 33.3}}}, {"quantity": "the excess volume, in Å³/Å²", "methods_and_checks": ["DFT at 0 K in the DFT code, on the lowest form that a search with potentials found, but for any that was set aside. r²SCAN relaxed it, and PBEsol and RPBE are single points, scaled to their own bulk volumes. The boundary has the crystal's own composition. The parted faces keep the boundary's repeat, with no larger reconstruction, and may keep part of the boundary. A larger repeat or a further search may find a weaker cut. Our energies of conducting compounds' boundaries have no lab check, as we found no usable measurement."], "members": [{"member": "0.0°, Σ5 (310)[001] symmetric tilt boundary", "r²SCAN": 0.36}, {"member": "45.0°, Σ5 (210)[001] symmetric tilt boundary", "r²SCAN": 0.41}]}]}